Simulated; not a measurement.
{"formula": "GdPa2O6", "space_group": "Immm", "property": "magnetic ordering temperature, exchange couplings and magnons", "method": {"name": "r²SCAN linear response, with a classical Monte Carlo", "program": "The DFT code and UppASD 6.0.2", "known_error": "Our tests had too few crystals with such spins to give its error, but a weak ferromagnet's temperature can be over ten times too high."}, "notes": ["These values belong to the calculated collinear order, which may well not be the real one, and another order would have others.", "The spins are turned slightly, with all the electrons free to relax, and the energy is mapped on E = −Σ J e·e over pairs of unit vectors, so a positive J favours parallel spins.", "The response is on a k-mesh of 972 points, with 102 empty bands and a smearing of 0.1 eV.", "The Curie–Weiss temperature is much rougher than an ordering temperature, and can have the wrong sign where couplings compete.", "The remaining notes are on the crystal's structure and ground state.", "Few compounds of Pa have been made, so a missing competing phase is likelier than usual.", "A partly filled 5f shell has several states in r²SCAN, and a calculation can end in one that is up to 0.1 eV per atom above the lowest, with another gap and another ranking of the magnetic orders.", "r²SCAN can give a metal moments that are too large, or that the real one lacks, and can choose the wrong order."], "caution": "Some of these results are doubtful; see the notes after them.", "values": {"curie_temperature_K": null}, "structure": {"cell": {"a": 3.865, "b": 5.439, "c": 11.429}, "sites": [["Gd", "2a", 0, 0, 0], ["Pa", "4i", 0, 0, 0.3349], ["O", "4h", 0, 0.2406, 0.5], ["O", "8l", 0, 0.2545, 0.171]], "relaxed_in": "r²SCAN", "starting_structure": "a guess, made by putting other elements into another crystal's structure, and relaxing or resizing it with learned potentials"}, "ground_state": {"method": "r²SCAN", "program": "dft", "energy_above_hull_meV_per_atom": 0, "magnetic_order": "ferrimagnetic", "kind_of_order_is_decided_in_this_method": false}, "notes_on_the_results": {"notes": ["Because of the f moments of Pa, none of the figures below is given as a value.", "An oxide or a halide without a gap is often a false metal, whose couplings can be far from the real crystal's.", "In this calculation it is a metal. Its spins are Gd 6.00 μB, with what they induce around them. The moment on Pa (0.39 μB) counts as induced, and not as a spin. Spin–orbit coupling is left out, and the functional describes the f moments of Pa badly, so what follows may be far from the truth.", "The chief couplings in meV, each with the first atom's number of such neighbours: Gd–Gd −0.26 (2 at 3.87 Å), +0.04 (2 at 5.44 Å), +0.02 (8 at 6.62 Å), +0.03 (4 at 6.67 Å), +0.03 (2 at 7.73 Å), +0.01 (8 at 8.58 Å).", "All of one atom's couplings add up to: Gd +0.26 meV. The model fades them out between 7 and 14 Å, and each sum is of the faded ones, though the chief couplings are given whole. Couplings that aren't listed change these sums markedly.", "Cooled in UppASD, the model ends in a spiral or canted state, 0.17 meV per spin below this order. That gain is 57.0% of the cooled state's energy. In that state the Gd–Gd pairs at 3.87 Å that are parallel in this order have a mean cosine of −1.00, and the Gd–Gd pairs at 6.67 Å that are parallel in this order have a mean cosine of −1.00.", "In a classical Monte Carlo (UppASD) the cooled state orders at 0.58 K, against 2.3 K in mean field. That state isn't the collinear order that was calculated. Couplings from small turns may not hold so far from the calculated order, so they suggest only that turning some spins would lower it. In one direction its order has next to no stiffness, since its layers or chains are hardly coupled or since couplings cancel, and a lone layer or chain of such spins never quite orders. So the Monte Carlo's figure is only an estimate: the temperature at which the order spreads across the finite sample that was simulated, or across one of its layers. Whether and where the real crystal orders would depend on its anisotropy and on quantum fluctuations, which are left out. The Curie–Weiss temperature is +1.0 K.", "The remaining notes are on the crystal's structure and ground state.", "The ground state's moments on protactinium are the spins alone, without the orbital moments that spin–orbit coupling brings. The real moments on protactinium, and their order, may be quite different, or they may vanish.", "The magnetic order is undecided, since the lowest states are too close to rank with confidence.", "r²SCAN puts the filled 5f levels of protactinium too high and the empty ones too low, which can close a gap, and then makes its magnetic order unreliable. Such salts are usually insulators, so the real crystal may well have a gap.", "Spin–orbit coupling takes the ground state's density of states at the Fermi level from 0.36 to 0.66 per eV per atom. So large a change may come from a sharp peak, and is then unreliable."]}, "run_times": {"this_property": ["r²SCAN single point (9 atoms, 128 k-points, spin-polarised, light settings): 16 s on 4 vCPUs (Intel Xeon).", "r²SCAN single point with exchange couplings (9 atoms, 972 k-points, spin-polarised): 8.0 min on 16 vCPUs (AMD EPYC).", "UppASD, classical Heisenberg Monte Carlo temperature scan with the model's ground state (1 spin and 50 couplings per cell, supercells of some thousands of spins): 28 s on 16 vCPUs (Intel Xeon).", "Together these used 2.3 vCPU-hours."]}}